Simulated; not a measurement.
{"formula": "Fr2LiGaAs2", "space_group": "Ibam", "property": "relaxed structure and formation energy", "method": {"name": "r²SCAN+rVV10", "program": "dft", "known_error": "On compounds with a large volume per atom in our tests, it missed measured formation enthalpies by 0.06 eV per atom and volumes by 1.7% on average."}, "notes": ["A learned potential took the relaxation's first steps, and DFT finished it. No distortion of lower symmetry was looked for, except any that an order of spins or orbitals brings, so the crystal may be unstable against one.", "The values with spin–orbit coupling rest on a further run, with no atom moved. All the others leave it out.", "The hull is built from a list of measured and predicted phases of these elements, in the same method. Most of those were relaxed by a learned potential and then loosely by DFT, which in a few left the potential's cell as it was.", "Our list of phases has no other structure of this formula, so none was compared.", "Nearly all the compounds of Fr from which the hull is built are copies of like elements' compounds, so a missing competing phase is likelier than usual.", "Francium has no stable isotope, so this crystal is radioactive.", "The gap in r²SCAN+rVV10 is typically 20 to 30% too narrow, by our tests."], "values": {"formation_energy_eV_per_atom": -0.674, "energy_above_hull_meV_per_atom": 0, "band_gap_eV": 1.31, "gap_is_direct": false, "least_direct_gap_eV": 1.32, "density_g_per_cm3": 6.21, "volume_Å3_per_atom": 29.98, "magnetic_order": "none", "formation_energy_with_spin_orbit_eV_per_atom": -0.68, "band_gap_with_spin_orbit_eV": 1.24, "least_direct_gap_with_spin_orbit_eV": 1.24, "dimensions_of_bonding": 3, "is_polar": false, "nearest_neighbours_Å": {"Ga–As": 2.54, "Li–As": 2.76, "Fr–As": 3.58}, "neighbours": {"Fr": "6 As (4 at 3.58 to 3.68 and 2 at 4.30 to 4.31 Å), 2 Li at 3.69 Å, 2 Ga at 3.79 Å and 4 Fr (2 at 4.20 and 2 at 4.21 Å)", "Li": "4 As at 2.76 Å, 2 Li at 3.23 Å and 2 Ga at 3.24 Å [LiAs₄ tetrahedron, angles 98 to 123°]", "Ga": "4 As at 2.54 Å, 2 Ga at 3.23 Å and 2 Li at 3.24 Å [GaAs₄ tetrahedron, angles 101 to 117°]", "As": "2 Ga at 2.54 Å, 2 Li at 2.76 Å and 6 Fr (4 at 3.58 to 3.68 and 2 at 4.30 to 4.31 Å)"}, "lowest_mixture_of_other_formulas": [{"formula": "Fr3GaAs2", "space_group": "P2_1/c", "share_of_atoms": 0.667, "formation_energy_eV_per_atom": -0.592, "structure_is_by_analogy": true}, {"formula": "Li3GaAs2", "space_group": "I-42d", "share_of_atoms": 0.333, "formation_energy_eV_per_atom": -0.719, "structure_is_from": "our own calculations"}], "energy_above_that_mixture_meV_per_atom": -40}, "structure": {"cell": {"a": 6.488, "b": 17.186, "c": 6.452}, "sites": [["Fr", "8j", 0.2309, 0.1721, 0], ["Li", "4a", 0, 0, 0.25], ["Ga", "4b", 0.5, 0, 0.25], ["As", "8j", 0.2217, 0.4227, 0]], "relaxed_in": "r²SCAN+rVV10", "before_relaxation": {"source": "a guess, made by putting other elements into another crystal's structure, with its cell estimated from like compounds, by learned potentials and a fit to DFT's volumes", "space_group": "Ibam", "cell": {"a": 6.567, "b": 17.241, "c": 6.548}, "sites": [["Fr", "8j", 0.2313, 0.1693, 0], ["Li", "4a", 0, 0, 0.25], ["Ga", "4b", 0.5, 0, 0.25], ["As", "8j", 0.2199, 0.4212, 0]]}}, "notes_on_the_results": {"notes": ["Through its 4 As, Li shares edges with 2 Li and 2 Ga, and corners with 4 Ga. Through its 4 As, Ga shares edges with 2 Li and 2 Ga, and corners with 4 Li. That count leaves out Fr.", "The strongest bonds, judged by their lengths, form a three-dimensional network, which would be layers without the Fr–As bonds of 4.31 Å or more.", "The formation energy is relative to bcc Fr (a calculated form, as the solid has never been made), bcc Li, α-Ga and grey As.", "The relaxed crystal is itself among the listed phases, one built by analogy with a form of Cs₂LiGaAs₂.", "No moments survive from a start with parallel spins.", "The band gap is indirect, from the zone-boundary point k = (0, 1, 0) to Γ. The least direct gap lies at Γ. Here k is in the reciprocal axes of the conventional cell."]}, "run_times": {"relaxation_and_ground_state": ["The learned potential PET-MAD, first guess at the structure, which DFT may not use (12 atoms): 13 s on 4 vCPUs (AMD EPYC).", "r²SCAN+rVV10 single point, 3 runs (12 atoms): from 36 s (3×3×3 k-mesh) to 94 s (120 k-points) on 4 vCPUs (Intel Xeon), summing to 3.6 min.", "r²SCAN+rVV10 relaxation (12 atoms, 32 k-points, 6 steps): 71 s on 16 vCPUs (Intel Xeon).", "r²SCAN+rVV10 single point with band energies (12 atoms, 32 k-points, bands at 60 k-points): 23 s on 16 vCPUs (Intel Xeon).", "r²SCAN+rVV10 single point with band energies (12 atoms, 32 k-points, bands at 26 k-points): 51 s on 4 vCPUs (Intel Xeon).", "r²SCAN+rVV10+SOC single point with band energies (12 atoms, 3×3×3 k-mesh, bands at 11 k-points): 99 s on 16 vCPUs (Intel Xeon).", "Together these used 70 vCPU-minutes."]}}